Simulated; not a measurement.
{"property": "local vibrational modes of a defect", "host": "bixbyite Sc₂O₃", "formula": "Sc2O3", "defect": "a vacancy of O paired with an interstitial H", "symbol": "v_O–H_i", "charge": "-1", "space_group_of_the_host": "Ia-3", "series": ["Local modes of an interstitial H paired with another defect, in bixbyite Sc₂O₃", "Local modes of v_O–H_i in bixbyite Sc₂O₃, by charge", "Local modes of v_O–H_i(-1) across hosts"], "method": "Every value is calculated by DFT, and not measured, in the plane-wave PAW program VASP 6.6.1, and is in the meta-GGA r²SCAN unless it's under another method's name. The cell has 160 sites, on the lattice of r²SCAN in our DFT code, with one mean-value k-point, a cutoff of 500 eV and the PAW files H_GW, O_GW_new and Sc_sv_GW. Its charge has a uniform background, and its forces no correction for that. Each run began with a rough one in PBEsol, from neutral atoms, whose mismatch in charge can set off a BRMIX warning there. The form and spin that it starts from were the lowest at this charge in HSE06, in a search of many sites, shapes and spins in our DFT code, on an earlier build, in which this charge is stable for some Fermi levels. That leaves out states whose carrier spreads into the host's bands. Such a search misses a lower form in about 4% of cases. r²SCAN relaxed that start, and moved the light atom (H#1) by ±0.02 Å along three axes. The other force constants began as the perfect supercell's in r²SCAN, with guessed springs for new bonds. Those that a local mode needs were then calculated, by further moves along it, until at least 95% of it lay along calculated moves. That analysis is by our own code. To compare methods, r²SCAN, the screened hybrid HSE06 and the GGAs PBEsol and RPBE were each set to relax the defect in a cell of 80 sites with one k-point, and to move it there along the highest of those modes, up to three (only the highest of a degenerate set), allowing for a small change in their shape. All keep that one lattice. Each method's own would change its values. There is no dispersion term, spin–orbit coupling, temperature or zero-point expansion of the lattice.", "lab_check": "For modes of H, r²SCAN passed a check against 43 measured lines, mostly stretches, in Si, Ge, III–V and II–VI compounds and oxides. Taking the anharmonic fundamental where one is given, it was 3.3% off on average and 12% at worst, and its changes between defects in one host were 15% off, with the right sign in all 61 that were over 3%. Ten of those stretches have only a harmonic value, which was 5% too high on average. With the same anharmonic shifts, HSE06 was about 4% off (mostly too high), PBEsol 6% (mostly too low) and RPBE 3%. Over both H and heavier atoms, 45 isotope shifts were 4.6% off. Most of the measured lines were read in abstracts, reviews and tables, and no mode in a gap of the host's bands was among them.", "known_error": "Most defects' modes in such crystals differ by under 3% between this cell and a smaller one. But among those for which the smaller was given up, as here, they differed by up to 15%, and no cell larger than this one was tried. Harder PAW files at 950 eV changed 115 defects' modes by 0.5% on average and 7% at most. Moving every atom changed three defects' by at most 0.2%. A mode near a band's edge can count as local in one cell and not in another, and one can be missed if it's weakly localised, above all in a gap, or if it lies mostly on a displaced neighbour. Under 1,000 cm⁻¹ HSE06's values, which come from its forces, are now and then rough. ", "definitions": "A local mode here lies outside the perfect crystal's phonon bands (over 1% above their top, or in a gap and 2.5% clear of them), and has at least 30% of its kinetic energy on the light atoms and their neighbours. The defect's other atoms may have modes of their own, which are given apart, and only where they were calculated and lie over 2% above the bands. The point group is that of the atoms within about 3 Å of the defect, to 0.05 Å. Modes that it makes degenerate are given as one, at their mean, since the cell's shape and its k-points can split them, and can lower the point group too. Wavenumbers are harmonic unless they're called anharmonic, and are for each element's commonest isotope. Whether a mode shows in infrared absorption or Raman scattering isn't calculated. A light atom's force constants and own wavenumbers are with every other atom held, along its three principal axes, and aren't lines of a spectrum. Its quartiles are those of the wavenumbers among which its kinetic energy along that axis is shared once all atoms move. Inside the host's bands these are rough, since they rest mostly on the perfect crystal's force constants, and are no sharp lines. A small v is a vacancy.", "notes": ["In the search this charge was not stable in r²SCAN, so it may not occur in equilibrium.", "A smaller cell, of 80 sites, was tried first and given up. A light atom's bond came out 0.9% off the search's.", "RPBE has no value for a mode that may mix strongly with others in that method, or that it found unstable."], "structure_in_r²SCAN": {"shape": "One H lies between the sites, with 3 Sc at 1.98 to 2.21 Å and 2 O at 2.34 Å. A 4-fold site of O is empty, 1.91 Å from the H.", "point_group": "C1", "atoms_Å": {"H#1": "0.000 0.000 0.000", "Sc#2": "-0.696 1.257 1.368", "Sc#3": "-1.049 -1.418 -0.960", "Sc#4": "1.563 0.889 -1.283", "O#5": "0.404 -0.620 -2.220", "O#6": "0.836 2.181 0.167"}, "largest_force_left_eV/Å": 0.008}, "electrons_in_r²SCAN": {"net_spin_μB": 0, "least_gap_within_one_spin_at_the_k_point_eV": 1.11, "energies_of_other_net_spins_above_it_unrelaxed_with_80_sites_and_one_k_point_eV": {"2 μB": 0.81}}, "top_of_the_host's_phonon_bands_in_r²SCAN": "703 cm⁻¹, from the force constants of a perfect cell of 160 sites. Those lack the long-range field of the longest longitudinal optical waves, which may lie higher, or in a gap. Without that field a gap among the optical bands can also close, and a mode in it then isn't listed.", "local_modes": [{"r²SCAN_wavenumber_cm⁻¹": 1517, "degeneracy": 1, "lies": "116% above the host's phonon bands", "shares_of_its_kinetic_energy": {"H#1": 0.99}, "moves_for_a_longest_of_1": {"H#1": "-0.07 -0.75 -0.66"}, "changes_of_bonds_with_those_moves": {"H#1–Sc#2": 0.91, "H#1–Sc#3": -0.89, "H#1–O#5": -0.83, "H#1–O#6": 0.78}, "direction_of_H#1's_move": "5° from a ⟨110⟩ direction", "isotopes_in_r²SCAN": [{"change": "D in place of H at H#1", "wavenumber_cm⁻¹": 1080, "shift_cm⁻¹": -436.8, "ratio_of_H's_to_D's": 1.404}], "by_method_with_80_sites_and_one_k_point_cm⁻¹": {"r²SCAN": 1559, "HSE06": 1544, "PBEsol": 1442, "RPBE": 1552}, "methods'_range_as_%_of_their_mean": 7.7}, {"r²SCAN_wavenumber_cm⁻¹": 1024, "degeneracy": 1, "lies": "46% above the host's phonon bands", "shares_of_its_kinetic_energy": {"H#1": 0.94, "O#6": 0.02}, "moves_for_a_longest_of_1": {"H#1": "-0.68 -0.45 0.58"}, "changes_of_bonds_with_those_moves": {"H#1–Sc#2": -0.36, "H#1–Sc#3": -0.4, "H#1–Sc#4": 1.0, "H#1–O#5": 0.58, "H#1–O#6": 0.66}, "direction_of_H#1's_move": "9° from a ⟨111⟩ direction", "isotopes_in_r²SCAN": [{"change": "D in place of H at H#1", "wavenumber_cm⁻¹": 760, "shift_cm⁻¹": -264.4, "ratio_of_H's_to_D's": 1.348}], "by_method_with_80_sites_and_one_k_point_cm⁻¹": {"r²SCAN": 1042, "HSE06": 1083, "PBEsol": 971, "RPBE": 1025}, "methods'_range_as_%_of_their_mean": 10.9}, {"r²SCAN_wavenumber_cm⁻¹": 762, "degeneracy": 1, "lies": "8% above the host's phonon bands", "shares_of_its_kinetic_energy": {"H#1": 0.71, "O#5": 0.04}, "moves_for_a_longest_of_1": {"H#1": "0.74 -0.49 0.46", "O#5": "0.05 -0.02 -0.02"}, "changes_of_bonds_with_those_moves": {"H#1–Sc#2": 0.26, "H#1–Sc#3": 0.28, "H#1–O#5": 0.22, "H#1–O#6": 0.17}, "direction_of_H#1's_move": "13° from a ⟨111⟩ direction", "isotopes_in_r²SCAN": [{"change": "D in place of H at H#1", "no_value": "It then mixes with other modes, or no longer counts as local."}], "by_method_with_80_sites_and_one_k_point_cm⁻¹": {"r²SCAN": 743, "HSE06": 748, "PBEsol": 738}, "methods'_range_as_%_of_their_mean": 1.4}], "light_atoms_in_r²SCAN": [{"atom": "H#1", "neighbours_Å": {"Sc#2": 1.984, "Sc#3": 2.009, "Sc#4": 2.209, "O#5": 2.34, "O#6": 2.342}, "principal_axes": [{"axis": "0.07 0.75 0.66", "force_constant_eV/Å²": 8.43, "own_wavenumber_cm⁻¹": 1508, "quartiles_cm⁻¹": [1520, 1520, 1520]}, {"axis": "0.68 0.44 -0.58", "force_constant_eV/Å²": 3.7, "own_wavenumber_cm⁻¹": 1000, "quartiles_cm⁻¹": [1020, 1020, 1020]}, {"axis": "0.73 -0.50 0.48", "force_constant_eV/Å²": 1.74, "own_wavenumber_cm⁻¹": 686, "quartiles_cm⁻¹": [660, 760, 760]}], "harmonic_zero_point_energy_saved_by_D_meV": 57}], "bonds_by_method_with_80_sites_and_one_k_point_Å": {"mean from H#1 to Sc#2 and Sc#3": {"r²SCAN": 1.978, "HSE06": 1.985, "PBEsol": 2.015, "RPBE": 1.973}}, "host_crystal": {"primitive_cell_Å": ["4.9169 4.9169 4.9169", "4.9169 -4.9169 -4.9169", "-4.9169 4.9169 -4.9169"], "supercell_matrices": {"160 sites": [[1, 2, 1], [-2, -1, -1], [-1, 0, 1]], "80 sites": [[1, 0, 1], [0, 1, 1], [-1, -1, 0]]}}, "run_times": ["r²SCAN relaxation, force constants and local modes, in VASP, in the small cell (80 atoms): 2,646 s on 16 vCPUs (AMD EPYC).", "r²SCAN relaxation, force constants and local modes, in VASP, in the main cell (160 atoms): 14,438 s on 16 vCPUs (AMD EPYC).", "r²SCAN relaxation and displacements, in VASP, in the small cell (80 atoms): 2,211 s on 16 vCPUs (AMD EPYC).", "HSE06 relaxation and displacements, in VASP, in the small cell (80 atoms): 4,128 s on 32 vCPUs (Intel Xeon).", "PBEsol relaxation and displacements, in VASP, in the small cell (80 atoms): 885 s on 16 vCPUs (AMD EPYC).", "RPBE relaxation and displacements, in VASP, in the small cell (80 atoms): 850 s on 16 vCPUs (AMD EPYC).", "r²SCAN single point at another spin, in VASP, in the small cell (80 atoms): 405 s on 16 vCPUs (AMD EPYC)."]}